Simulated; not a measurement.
{"material": "Fm-3m CoSi₂(110) on Pnma Sr₂Si(100)", "family": "metals on semiconductors and insulators", "design": {"substrate": "Sr2Si", "film": "CoSi2", "fit": 1}, "method": "One abrupt interface between two stoichiometric slabs in vacuum, at 0 K, with the film strained to the substrate. Each crystal was relaxed beforehand in r²SCAN+rVV10 in VASP. The learned potential PET-MAD ranked its faces and endings, and with D3 chose the arrangement, and but for a ferromagnet set the film's thinning and inner displacements and each slab's far face, which DFT holds as they are. r²SCAN+rVV10 in our DFT code (PAW, 480 eV, dipole correction) relaxed up to 6 Å on each side of the interface, and the same atoms of each slab alone, for up to three pairs of endings. The values are those of the pair with the highest work of separation less what its two cuts cost in the potential. Band edges are those of the unstrained bulk crystals in HSE06, plus any spin–orbit shift from r²SCAN in VASP, lined up by the atoms' potentials in each slab's middle, and followed to the interface along any field there.", "check_against_measurements": {"summary": "The barriers were compared with published measurements on 249 pairs, whatever face was measured and with a pair's two barriers related by its measured gap, and were 0.45 eV off for electrons and 0.53 for holes (root mean square), with the largest misses on wide gaps. Their differences between two substrates under one metal beat predicting none, though for electrons only narrowly without the gaps of over 5 eV, but those between two metals on one substrate didn't: they were 0.44 eV off against 0.38, though 70% of those measured at 0.2 eV or more had the right sign. The works were compared with those of 62 pairs, mostly from liquid drops on ceramics or glass and then raised by 28% (the median by which the solid metals' calculated surface energies exceed their liquids' measured surface tensions), and were 0.76 J/m² too high on average, most of all on nitrides, SiC and diamond, and their differences were worse than predicting none (1.04 against 0.54 J/m²). The dipole is unchecked. Where two metals' barriers were calculated to differ by 0.65 eV or more, the measured difference was typically a third of that, so a ranking of metals is the calculation's, and may not hold in real contacts. The 25 electron barriers that were calculated at 0.6 eV or less, with 1.5 eV or more for holes, were 0.5 eV too low on average. About a fifth of the library was added after this comparison: most of its magnets, ordered alloys and semimetals, every crystal of over 24 atoms, and those with Pr, Nd or a noble gas. Eleven electron barriers with those metals, seven of them Cr's, were then 0.77 eV off, or 0.43 without Cr on BN, which was 2.2 eV too low. Three more were stopped unfinished.", "properties": {"electron barrier": {"bar": "missed, with an error in a change of substrate of 0.63 eV, against a bar of 0.40 and 1.31 for predicting no change", "least_change_taken_as_resolved": "0.65 eV"}, "hole barrier": {"bar": "missed, with an error in a change of substrate of 0.80 eV, against a bar of 0.40 and 1.71 for predicting no change", "least_change_taken_as_resolved": "0.8 eV"}}, "failed": {"a barrier's change between two metals on one substrate": "an error of 0.44 eV, against a bar of 0.40 and 0.38 for predicting no change", "work of separation": "an error in a change of 1.04 J/m², against a bar of 0.45 and 0.54 for predicting no change"}}, "warnings": ["Nothing tests whether the two crystals would react, or whether this interface could be grown. Other faces, endings or oxygen contents can give very different values."], "caution": "Some of these results are doubtful; see the notes after them.", "substrate": {"formula": "Sr2Si", "space_group": "Pnma", "lattice_lengths_A": [8.091, 5.12, 9.56], "face": "(100)", "cells_in_the_ending": 1, "outer_planes_before_relaxing": "Sr, Sr at 1.1 Å, Si₂ at 1.9 Å, Sr at 2.7 Å", "hse06_gap_eV": 0.79, "spin_orbit_coupling_included": true, "bare_ionisation_energy_eV": 2.44, "bare_electron_affinity_eV": 1.65}, "film": {"formula": "CoSi2", "space_group": "Fm-3m", "lattice_lengths_A": [5.308, 5.308, 5.308], "face": "(110)", "cells_in_the_ending": 1, "outer_planes_before_relaxing": "CoSi₂, CoSi₂ at 1.9 Å", "bare_work_function_eV": 5.08}, "fit": "5 cells of CoSi₂(110) on 2 of Sr₂Si(100), with [001] along [010], in 97.9 Å² and 177 atoms; the film is strained by +1.9% and −3.5% in the plane and +1.3% along its normal", "values": {"electron_barrier_eV": 0.6, "hole_barrier_eV": 0.19, "work_of_separation_J_per_m2": 1.45, "shortest_distance_across_A": 3.14, "interface_dipole_eV": 2.83}, "standard_errors": {"electron_barrier_eV": 0.2, "hole_barrier_eV": 0.2}, "definitions": {"electron_barrier_eV": "The substrate's conduction edge less the Fermi level.", "hole_barrier_eV": "The Fermi level less the substrate's valence edge.", "work_of_separation_J_per_m2": "The energy to part the interface into two relaxed slabs, with the film still strained.", "shortest_distance_across_A": "The shortest distance between an atom of the substrate and one of the film.", "interface_dipole_eV": "How far joining raises the film's levels against the substrate's, from where a common vacuum level puts them.", "standard_errors": "Rough allowances for tied endings, a field in a slab or charge in r²SCAN's bands. They aren't statistical, and leave out the method's own error."}, "search": ["the learned potential PET-MAD, with D3's dispersion, relaxed 32 placings, and has a work of separation of 1.52 J/m² for this one", "Sr₂Si ends, before relaxing and in one cell of its face, in Sr, Sr at 1.1 Å, Si₂ at 1.9 Å, Sr at 2.7 Å", "CoSi₂ ends, before relaxing and in one cell of its face, in CoSi₂, CoSi₂ at 1.9 Å"], "other_endings": [], "bonding": "shortest distance across 3.14 Å (Co–Sr, the film's atom first); contacts within 1.17 times their covalent radii and 0.7 Å of both atoms' shortest: Co–Sr 9.2 per nm² at 3.14–3.47 Å, Si–Sr 18.4 per nm² at 3.16–3.53 Å", "structure": {"cell_A": [[5.12, 0.0, 0.0], [0.0, 19.12, 0.0], [0.0, 0.0, 50.4]], "symbols": "Sr Sr Si Si Sr Sr Sr Sr Si Si Sr Sr Sr Sr Si Si Sr Sr Sr Sr Si Si Sr Sr Sr Sr Si Si Sr Sr Sr Sr Si Si Sr Sr Sr Sr Si Si Sr Sr Sr Sr Si Si Sr Sr Sr Sr Si Si Sr Sr Sr Sr Si Si Sr Sr Sr Sr Si Si Sr Sr Sr Sr Si Si Sr Sr Co Si Si Co Si Si Co Si Si Co Si Si Co Si Si Co Si Si Co Si Si Co Si Si Co Si Si Co Si Si Co Si Si Co Si Si Co Si Si Co Si Si Co Si Si Co Si Si Co Si Si Co Si Si Co Si Si Co Si Si Co Si Si Co Si Si Co Si Si Co Si Si Co Si Si Co Si Si Co Si Si Co Si Si Co Si Si Co Si Si Co Si Si Co Si Si Co Si Si Co Si Si Co Si Si", "substrate_atoms": 72, "positions_from_the_learned_potential_A": [[1.28, 7.68, 6.65], [1.28, 3.75, 7.15], [3.84, 5.83, 7.92], [1.28, 0.95, 8.34], [3.84, 8.96, 9.0], [3.85, 3.1, 9.98], [1.29, 6.44, 10.32], [1.28, 0.73, 11.49], [3.84, 8.58, 12.2], [1.28, 3.8, 12.26], [3.84, 5.52, 13.02], [3.84, 1.68, 14.1], [1.28, 7.88, 14.41], [1.28, 4.04, 15.48], [3.84, 5.76, 16.25], [1.28, 0.98, 16.3], [3.84, 8.82, 17.07], [3.84, 3.1, 18.14], [1.28, 6.46, 18.45], [1.28, 0.74, 19.53], [3.84, 8.58, 20.29], [1.28, 3.8, 20.35], [3.84, 5.52, 21.11], [3.84, 1.68, 22.19], [1.28, 7.88, 22.5], [1.28, 4.04, 23.57], [3.84, 5.76, 24.34], [1.28, 0.98, 24.39], [3.84, 8.8, 24.97], [3.84, 2.89, 26.39], [1.29, 6.32, 26.81], [1.28, 19.05, 29.42], [3.84, 8.56, 27.91], [1.29, 3.43, 28.42], [3.86, 6.77, 30.24], [3.85, 2.92, 30.18], [1.28, 17.24, 6.65], [1.28, 13.31, 7.15], [3.84, 15.39, 7.92], [1.28, 10.51, 8.34], [3.84, 18.52, 9.0], [3.85, 12.66, 9.98], [1.29, 16.0, 10.32], [1.28, 10.29, 11.49], [3.84, 18.14, 12.2], [1.28, 13.36, 12.26], [3.84, 15.08, 13.02], [3.84, 11.24, 14.1], [1.28, 17.44, 14.41], [1.28, 13.6, 15.48], [3.84, 15.32, 16.25], [1.28, 10.54, 16.3], [3.84, 18.38, 17.07], [3.84, 12.66, 18.14], [1.28, 16.02, 18.45], [1.28, 10.3, 19.53], [3.84, 18.14, 20.29], [1.28, 13.36, 20.35], [3.84, 15.08, 21.11], [3.84, 11.24, 22.19], [1.28, 17.44, 22.5], [1.28, 13.6, 23.57], [3.84, 15.32, 24.34], [1.28, 10.54, 24.39], [3.84, 18.38, 25.31], [3.85, 12.71, 26.39], [1.28, 15.97, 26.84], [1.28, 10.13, 27.57], [3.84, 17.64, 28.26], [1.28, 13.15, 28.45], [3.85, 14.82, 29.93], [3.85, 10.87, 30.18], [1.3, 18.35, 43.75], [2.56, 1.14, 43.69], [0.03, 1.14, 43.7], [3.86, 1.14, 41.81], [0.02, 18.35, 41.89], [2.58, 18.35, 41.89], [1.3, 18.34, 39.99], [2.57, 1.14, 39.94], [0.03, 1.14, 39.94], [3.86, 1.14, 38.07], [0.02, 18.35, 38.07], [2.59, 18.35, 38.07], [1.3, 18.34, 36.18], [2.57, 1.14, 36.2], [0.03, 1.14, 36.2], [3.86, 1.15, 34.33], [0.01, 18.35, 34.31], [2.59, 18.35, 34.3], [1.3, 18.34, 32.47], [2.58, 1.08, 32.44], [0.02, 1.09, 32.44], [1.3, 3.06, 43.75], [2.56, 4.97, 43.69], [0.03, 4.97, 43.7], [3.86, 4.96, 41.81], [0.02, 3.05, 41.89], [2.58, 3.05, 41.89], [1.3, 3.05, 39.99], [2.57, 4.96, 39.94], [0.03, 4.96, 39.94], [3.86, 4.96, 38.07], [0.02, 3.05, 38.07], [2.59, 3.05, 38.07], [1.3, 3.04, 36.14], [2.57, 4.96, 36.2], [0.04, 4.96, 36.2], [3.86, 4.94, 34.35], [0.03, 3.04, 34.23], [2.57, 3.04, 34.22], [1.3, 3.02, 32.29], [2.55, 4.95, 32.47], [0.04, 4.95, 32.47], [1.3, 6.88, 43.75], [2.56, 8.79, 43.69], [0.03, 8.79, 43.7], [3.86, 8.79, 41.81], [0.02, 6.88, 41.89], [2.58, 6.88, 41.89], [1.3, 6.87, 39.99], [2.57, 8.79, 39.94], [0.03, 8.78, 39.94], [3.86, 8.79, 38.07], [0.02, 6.87, 38.07], [2.59, 6.87, 38.07], [1.3, 6.87, 36.17], [2.57, 8.79, 36.2], [0.04, 8.78, 36.2], [3.86, 8.79, 34.35], [0.02, 6.87, 34.28], [2.58, 6.87, 34.28], [1.3, 6.87, 32.41], [2.55, 8.8, 32.46], [0.04, 8.8, 32.46], [1.3, 10.7, 43.75], [2.56, 12.62, 43.69], [0.03, 12.61, 43.7], [3.86, 12.61, 41.81], [0.02, 10.7, 41.89], [2.58, 10.7, 41.89], [1.3, 10.69, 39.99], [2.57, 12.61, 39.94], [0.03, 12.61, 39.94], [3.86, 12.61, 38.07], [0.02, 10.7, 38.07], [2.59, 10.7, 38.07], [1.3, 10.69, 36.17], [2.57, 12.61, 36.21], [0.04, 12.61, 36.2], [3.86, 12.63, 34.35], [0.02, 10.71, 34.27], [2.58, 10.71, 34.27], [1.3, 10.73, 32.39], [2.57, 12.65, 32.45], [0.03, 12.65, 32.45], [1.3, 14.53, 43.75], [2.56, 16.44, 43.69], [0.03, 16.44, 43.7], [3.86, 16.43, 41.81], [0.02, 14.52, 41.89], [2.58, 14.52, 41.89], [1.3, 14.52, 39.99], [2.57, 16.43, 39.94], [0.03, 16.43, 39.94], [3.86, 16.43, 38.07], [0.02, 14.52, 38.07], [2.59, 14.52, 38.07], [1.3, 14.52, 36.15], [2.57, 16.43, 36.2], [0.03, 16.43, 36.2], [3.86, 16.43, 34.34], [0.03, 14.53, 34.25], [2.57, 14.53, 34.24], [1.3, 14.55, 32.33], [2.57, 16.46, 32.45], [0.02, 16.46, 32.44]], "relaxed_positions_A": [[1.28, 7.68, 6.65], [1.28, 3.75, 7.15], [3.84, 5.83, 7.92], [1.28, 0.95, 8.34], [3.84, 8.96, 9.0], [3.85, 3.1, 9.98], [1.29, 6.44, 10.32], [1.28, 0.73, 11.49], [3.84, 8.58, 12.2], [1.28, 3.8, 12.26], [3.84, 5.52, 13.02], [3.84, 1.68, 14.1], [1.28, 7.88, 14.41], [1.28, 4.04, 15.48], [3.84, 5.76, 16.25], [1.28, 0.98, 16.3], [3.84, 8.82, 17.07], [3.84, 3.1, 18.14], [1.28, 6.46, 18.45], [1.28, 0.74, 19.53], [3.84, 8.58, 20.29], [1.28, 3.8, 20.35], [3.84, 5.52, 21.11], [3.84, 1.68, 22.19], [1.28, 7.88, 22.5], [1.28, 4.04, 23.57], [3.84, 5.76, 24.34], [1.28, 0.98, 24.39], [3.84, 8.77, 24.92], [3.85, 2.93, 26.26], [1.29, 6.3, 26.77], [1.29, 18.99, 29.38], [3.84, 8.46, 27.86], [1.29, 3.24, 28.21], [3.86, 6.76, 30.22], [3.85, 2.94, 30.1], [1.28, 17.24, 6.65], [1.28, 13.31, 7.15], [3.84, 15.39, 7.92], [1.28, 10.51, 8.34], [3.84, 18.52, 9.0], [3.85, 12.66, 9.98], [1.29, 16.0, 10.32], [1.28, 10.29, 11.49], [3.84, 18.14, 12.2], [1.28, 13.36, 12.26], [3.84, 15.08, 13.02], [3.84, 11.24, 14.1], [1.28, 17.44, 14.41], [1.28, 13.6, 15.48], [3.84, 15.32, 16.25], [1.28, 10.54, 16.3], [3.84, 18.38, 17.07], [3.84, 12.66, 18.14], [1.28, 16.02, 18.45], [1.28, 10.3, 19.53], [3.84, 18.14, 20.29], [1.28, 13.36, 20.35], [3.84, 15.08, 21.11], [3.84, 11.24, 22.19], [1.28, 17.44, 22.5], [1.28, 13.6, 23.57], [3.84, 15.32, 24.34], [1.28, 10.54, 24.39], [3.84, 18.39, 25.37], [3.84, 12.59, 26.35], [1.29, 15.83, 26.92], [1.28, 10.02, 27.53], [3.85, 17.39, 28.26], [1.29, 12.95, 28.64], [3.85, 14.69, 29.94], [3.85, 10.86, 30.08], [1.29, 18.35, 43.76], [2.56, 1.15, 43.71], [0.02, 1.14, 43.71], [3.85, 1.14, 41.83], [0.01, 18.35, 41.9], [2.57, 18.35, 41.91], [1.3, 18.34, 40.01], [2.57, 1.14, 39.96], [0.03, 1.14, 39.96], [3.86, 1.14, 38.09], [0.01, 18.35, 38.09], [2.58, 18.35, 38.09], [1.3, 18.34, 36.19], [2.57, 1.14, 36.2], [0.02, 1.14, 36.2], [3.86, 1.13, 34.33], [0.01, 18.34, 34.31], [2.58, 18.34, 34.31], [1.3, 18.33, 32.45], [2.59, 1.09, 32.43], [-0.01, 1.09, 32.43], [1.29, 3.06, 43.76], [2.56, 4.97, 43.71], [0.02, 4.97, 43.71], [3.85, 4.96, 41.83], [0.01, 3.05, 41.9], [2.57, 3.05, 41.91], [1.3, 3.05, 40.01], [2.57, 4.96, 39.96], [0.03, 4.96, 39.96], [3.86, 4.96, 38.09], [0.01, 3.05, 38.09], [2.58, 3.05, 38.09], [1.3, 3.05, 36.16], [2.57, 4.96, 36.2], [0.03, 4.96, 36.2], [3.86, 4.95, 34.34], [0.03, 3.03, 34.24], [2.56, 3.03, 34.24], [1.29, 3.01, 32.29], [2.58, 4.92, 32.45], [0.02, 4.92, 32.45], [1.29, 6.88, 43.76], [2.56, 8.79, 43.71], [0.02, 8.79, 43.71], [3.85, 8.79, 41.83], [0.01, 6.88, 41.9], [2.57, 6.88, 41.91], [1.3, 6.87, 40.01], [2.57, 8.79, 39.96], [0.03, 8.79, 39.96], [3.86, 8.79, 38.09], [0.01, 6.88, 38.09], [2.58, 6.88, 38.09], [1.3, 6.88, 36.18], [2.57, 8.79, 36.2], [0.02, 8.79, 36.2], [3.86, 8.79, 34.33], [0.01, 6.87, 34.29], [2.58, 6.87, 34.29], [1.3, 6.86, 32.4], [2.57, 8.8, 32.42], [0.02, 8.8, 32.42], [1.29, 10.7, 43.76], [2.56, 12.62, 43.71], [0.02, 12.62, 43.71], [3.85, 12.61, 41.83], [0.01, 10.7, 41.9], [2.57, 10.7, 41.91], [1.3, 10.7, 40.01], [2.57, 12.61, 39.96], [0.03, 12.61, 39.96], [3.86, 12.61, 38.09], [0.01, 10.7, 38.09], [2.58, 10.7, 38.09], [1.3, 10.7, 36.17], [2.57, 12.61, 36.2], [0.03, 12.61, 36.2], [3.86, 12.63, 34.34], [0.02, 10.71, 34.27], [2.57, 10.71, 34.27], [1.3, 10.74, 32.36], [2.6, 12.65, 32.44], [-0.01, 12.65, 32.43], [1.29, 14.53, 43.76], [2.56, 16.44, 43.71], [0.02, 16.44, 43.71], [3.85, 16.43, 41.83], [0.01, 14.52, 41.9], [2.57, 14.52, 41.91], [1.3, 14.52, 40.01], [2.57, 16.43, 39.96], [0.03, 16.43, 39.96], [3.86, 16.44, 38.09], [0.01, 14.52, 38.09], [2.58, 14.52, 38.09], [1.3, 14.53, 36.16], [2.58, 16.43, 36.19], [0.02, 16.43, 36.19], [3.86, 16.44, 34.31], [0.03, 14.54, 34.22], [2.56, 14.54, 34.22], [1.3, 14.54, 32.27], [2.59, 16.45, 32.39], [-0.0, 16.45, 32.39]], "largest_force_eV_per_A": 0.07}, "notes_on_the_results": {"known_limit": "The crystals have begun to react or mix, which the values include, where atoms have lost at least half of their shortest bonds to their own crystal and are bonded to the other: 1 Sr of Sr₂Si (from Si to Si). Against measurements of liquid metals on crystals with a gap, this method's works of separation did worse than predicting no change. They are those of ideal, clean faces, and can be many times the measured ones, above all on diamond, SiC and nitrides.", "warnings": ["The Fermi level has reached r²SCAN's own valence band, whose carriers hold it back, so the barriers are less sure. The edges are read just behind the relaxed atoms.", "The interface has rearranged, moving an atom of Sr in Sr₂Si by 2.0 Å. The work includes that, and another search could end elsewhere."]}, "run_times": ["structure search with the learned potential PET-MAD and D3 (177 atoms): 320 s on 16 vCPUs (AMD EPYC).", "r²SCAN+rVV10 potentials and edges of a bulk crystal in our DFT code (12 atoms): 6 s on 16 vCPUs (AMD EPYC).", "HSE06 band edges of a bulk crystal in our DFT code (12 atoms): 10 s on 16 vCPUs (AMD EPYC).", "r²SCAN+rVV10 relaxation of a slab in our DFT code, 3 runs (72 to 177 atoms): 128 to 1,714 s each on 16 vCPUs (Intel Xeon).", "r²SCAN+rVV10 single point of a slab in our DFT code, 3 runs (72 to 177 atoms): 69 to 590 s each on 16 vCPUs (AMD EPYC, Intel Xeon)."]}